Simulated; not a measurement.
{"material": "P6/mmm CoSn(10-10) on Pm-3m SrTiO₃(110)", "family": "metals on semiconductors and insulators", "design": {"substrate": "SrTiO3", "film": "CoSn", "fit": 1}, "method": "One abrupt interface between two stoichiometric slabs in vacuum, at 0 K, with the film strained to the substrate. Indices are on the axes of each space group's standard setting. Each crystal was relaxed beforehand in r²SCAN+rVV10 in VASP. The learned potential PET-MAD ranked its faces and endings, and with D3 chose the arrangement, and but for magnetic metals and some other magnets set the film's thinning and inner displacements and each slab's far face, which DFT holds as they are. r²SCAN+rVV10 in our DFT code (PAW, 480 eV, dipole correction) relaxed up to 6 Å on each side of the interface, and the same atoms of each slab alone, for up to three pairs of endings. The values are those of the pair with the highest work of separation less the cost of its two cuts, which is the potential's less what the bare slabs gain in DFT. Band edges are those of the unstrained bulk crystals in HSE06, plus any spin–orbit shift from r²SCAN in VASP, lined up by the atoms' potentials in each slab's middle, and followed to the interface along any field there.", "check_against_measurements": {"summary": "The barriers were compared with published measurements on 249 pairs, whatever face was measured and with a pair's two barriers related by its measured gap, and were 0.45 eV off for electrons and 0.53 for holes (root mean square), with the largest misses on wide gaps. Their differences between two substrates under one metal beat predicting none, though for electrons only narrowly without the gaps of over 5 eV, but those between two metals on one substrate didn't: they were 0.44 eV off against 0.38, though 70% of those measured at 0.2 eV or more had the right sign. The works were compared with those of 62 pairs, mostly from liquid drops on ceramics or glass and then raised by 28% (the median by which the solid metals' calculated surface energies exceed their liquids' measured surface tensions), and were 0.76 J/m² too high on average, most of all on nitrides, SiC and diamond, and their differences were worse than predicting none (1.04 against 0.54 J/m²). The dipole is unchecked. Where two metals' barriers were calculated to differ by 0.65 eV or more, the measured difference was typically a third of that, so a ranking of metals is the calculation's, and may not hold in real contacts. The 25 electron barriers that were calculated at 0.6 eV or less, with 1.5 eV or more for holes, were 0.5 eV too low on average. About a fifth of the library was added after this comparison: most of its magnets, ordered alloys and semimetals, every crystal of over 24 atoms, and those with Pr, Nd or a noble gas. Eleven electron barriers with those metals, seven of them Cr's, were then 0.77 eV off, or 0.43 without Cr on BN, which was 2.2 eV too low. Three more were stopped unfinished.", "properties": {"electron barrier": {"bar": "missed, with an error in a change of substrate of 0.63 eV, against a bar of 0.40 and 1.31 for predicting no change", "least_change_taken_as_resolved": "0.65 eV"}, "hole barrier": {"bar": "missed, with an error in a change of substrate of 0.80 eV, against a bar of 0.40 and 1.71 for predicting no change", "least_change_taken_as_resolved": "0.8 eV"}}, "failed": {"a barrier's change between two metals on one substrate": "an error of 0.44 eV, against a bar of 0.40 and 0.38 for predicting no change", "work of separation": "an error in a change of 1.04 J/m², against a bar of 0.45 and 0.54 for predicting no change"}}, "known_limit": "Against measurements of liquid metals on crystals with a gap, this method's works of separation did worse than predicting no change. They are those of ideal, clean faces, and can be many times the measured ones, above all on diamond, SiC and nitrides.", "warnings": ["CoSn is taken to have no magnetic order, and so has no spin here, whether or not r²SCAN would give it a moment.", "Nothing tests how far the two crystals would react in time, or whether this interface could be grown. Other faces, endings or oxygen contents can give very different values."], "caution": "Some of these results are doubtful; see the notes after them.", "substrate": {"formula": "SrTiO3", "space_group": "Pm-3m", "lattice_lengths_A": [3.902, 3.902, 3.902], "face": "(110)", "cells_in_the_ending": 1, "outer_planes_before_relaxing": "O, SrTiO at 1.4 Å, O₂ at 2.8 Å (the cut goes through a plane of O₂, and leaves it partly filled, with O)", "on_the_relaxed_bare_face": "each element's outermost atom lies at a depth of 0.0 Å for O, 1.0 Å for Ti and 1.0 Å for Sr", "hse06_gap_eV": 3.34, "r2scan_rvv10_gap_without_spin_orbit_coupling_eV": 2.27, "spin_orbit_coupling_included": true, "bare_ionisation_energy_eV": 7.16, "bare_electron_affinity_eV": 3.83}, "film": {"formula": "CoSn", "space_group": "P6/mmm", "lattice_lengths_A": [5.231, 5.231, 4.174], "face": "(10-10)", "cells_in_the_ending": 1, "outer_planes_before_relaxing": "CoSn, Sn at 1.5 Å, Co₂ at 2.3 Å", "on_the_relaxed_bare_face": "each element's outermost atom lies at a depth of 0.0 Å for Sn and 0.0 Å for Co", "note": "The lattice lengths are the unstrained crystal's, and the bare levels the strained film's.", "bare_work_function_eV": 4.43}, "fit": "4 cells of CoSn(10-10) on 4 of SrTiO₃(110), with [1-213] along [1-11], in 86.1 Å² and 212 atoms; the film is strained by +2.7% and −4.0% in the plane and +0.9% along its normal", "values": {"electron_barrier_eV": 0.17, "hole_barrier_eV": 3.17, "work_of_separation_J_per_m2": 1.06, "shortest_distance_across_A": 1.84, "interface_dipole_eV": 0.43}, "standard_errors": {"electron_barrier_eV": 0.2, "hole_barrier_eV": 0.2, "interface_dipole_eV": 0.2}, "definitions": {"electron_barrier_eV": "The substrate's conduction edge less the Fermi level.", "hole_barrier_eV": "The Fermi level less the substrate's valence edge.", "work_of_separation_J_per_m2": "The energy to part the interface into two relaxed slabs, with the film still strained.", "shortest_distance_across_A": "The shortest distance between an atom of the substrate and one of the film.", "interface_dipole_eV": "How far joining raises the film's levels against the substrate's, from where a common vacuum level puts them.", "standard_errors": "Rough allowances for tied endings, a field in a slab, charge in r²SCAN's bands or a semimetal's gap on the k-mesh. They aren't statistical, and leave out the method's own error."}, "search": ["the learned potential PET-MAD, with D3's dispersion, relaxed 32 placings of 2 pairs of endings, and has a work of separation of 1.19 J/m² for this one", "SrTiO₃ ends, before relaxing and in one cell of its face, in O, SrTiO at 1.4 Å, O₂ at 2.8 Å (the cut goes through a plane of O₂, and leaves it partly filled, with O)", "CoSn ends, before relaxing and in one cell of its face, in CoSn, Sn at 1.5 Å, Co₂ at 2.3 Å"], "other_endings": ["in the same DFT with CoSn ending in Sn, Co₂ at 0.8 Å, Sn at 1.5 Å, which ranks 0.33 J/m² behind: electron barrier 0.12 eV, hole barrier 3.22 eV, dipole +0.44 eV and work of separation 0.72 J/m², with a bare work function of 4.39 eV for CoSn and Co–O nearest across (its joined cell's furthest atom, of Co, moved 0.55 Å; less sure, for charge in r²SCAN's own bands)"], "bonding": "shortest distance across 1.84 Å (Co–O, the film's atom first); contacts within 1.17 times their covalent radii and 0.7 Å of both atoms' shortest: Co–O 4.6 per nm² at 1.84–2.02 Å, Sn–Ti 1.2 per nm² at 2.97 Å, Sn–Sr 2.3 per nm² at 3.24–3.32 Å", "structure": {"cell_A": [[3.902, 5.518, 0.0], [-11.706, 5.518, 0.0], [0.0, 0.0, 46.08]], "symbols": "O Sr Ti O O O Sr Ti O O O Sr Ti O O O Sr Ti O O O Sr Ti O O O Sr Ti O O O Sr Ti O O O Sr Ti O O O Sr Ti O O O Sr Ti O O O Sr Ti O O O Sr Ti O O O Sr Ti O O O Sr Ti O O O Sr Ti O O O Sr Ti O O O Sr Ti O O O Sr Ti O O O Sr Ti O O O Sr Ti O O O Sr Ti O O O Sr Ti O O O Sr Ti O O O Sr Ti O O O Sr Ti O O O Sr Ti O O O Sr Ti O O O Sr Ti O O Sn Co Co Sn Co Sn Sn Co Co Sn Co Sn Sn Co Co Sn Co Sn Sn Co Co Sn Co Sn Sn Co Co Sn Co Sn Sn Co Co Sn Co Sn Sn Co Co Sn Co Sn Sn Co Co Sn Co Sn Sn Co Co Sn Co Sn Sn Co Co Sn Co Sn Sn Co Co Sn Co Sn Sn Co Co Sn Co Sn", "substrate_atoms": 140, "positions_from_the_learned_potential_A": [[-5.85, 9.96, 6.74], [-7.8, 5.59, 7.82], [-5.85, 8.55, 7.77], [-7.8, 8.12, 7.64], [-5.85, 6.72, 9.06], [-5.85, 9.48, 9.32], [-7.8, 8.31, 10.59], [-5.85, 5.58, 10.54], [-7.8, 5.5, 10.55], [-5.85, 9.66, 11.94], [-5.85, 6.9, 11.94], [-7.8, 5.52, 13.32], [-5.85, 8.28, 13.32], [-7.8, 8.28, 13.32], [-5.85, 6.9, 14.7], [-5.85, 9.66, 14.7], [-7.8, 8.28, 16.08], [-5.85, 5.52, 16.08], [-7.8, 5.52, 16.08], [-5.85, 9.66, 17.45], [-5.85, 6.9, 17.45], [-7.8, 5.52, 18.83], [-5.85, 8.28, 18.83], [-7.8, 8.28, 18.83], [-5.87, 6.94, 20.3], [-5.87, 9.72, 20.16], [-7.79, 8.29, 21.52], [-5.82, 5.55, 21.6], [-7.78, 5.47, 21.66], [-5.82, 9.41, 22.76], [-5.79, 6.71, 23.15], [-7.75, 5.53, 24.24], [-5.82, 8.43, 24.26], [-7.8, 8.13, 24.32], [-5.88, 9.93, 25.3], [-5.85, 4.44, 6.74], [-3.9, 5.59, 7.82], [-5.85, 3.03, 7.77], [-3.9, 8.12, 7.64], [-1.95, 6.72, 9.06], [-5.85, 3.96, 9.32], [-3.9, 8.31, 10.59], [-1.95, 5.58, 10.54], [-3.9, 5.5, 10.55], [-5.85, 4.14, 11.94], [-1.95, 6.9, 11.94], [-3.9, 5.52, 13.32], [-5.85, 2.76, 13.32], [-3.9, 8.28, 13.32], [-1.95, 6.9, 14.7], [-5.85, 4.14, 14.7], [-3.9, 8.28, 16.08], [-1.95, 5.52, 16.08], [-3.9, 5.52, 16.08], [-5.85, 4.14, 17.45], [-1.95, 6.9, 17.45], [-3.9, 5.52, 18.83], [-5.85, 2.76, 18.83], [-3.9, 8.28, 18.83], [-1.91, 6.91, 20.26], [-5.85, 4.15, 20.22], [-3.83, 8.29, 21.58], [-1.94, 5.55, 21.61], [-3.89, 5.58, 21.55], [-5.65, 3.96, 22.94], [-1.86, 6.73, 23.09], [-3.82, 5.59, 24.2], [-5.77, 2.96, 24.51], [-3.82, 8.26, 24.38], [-5.62, 4.46, 25.55], [1.95, 4.44, 6.74], [0.0, 0.07, 7.82], [1.95, 3.03, 7.77], [0.0, 2.6, 7.64], [-9.75, 6.72, 9.06], [1.95, 3.96, 9.32], [0.0, 2.79, 10.59], [-9.75, 5.58, 10.54], [-7.8, 11.02, 10.55], [1.95, 4.14, 11.94], [-9.76, 6.9, 11.94], [0.0, 0.0, 13.32], [1.95, 2.76, 13.32], [0.0, 2.76, 13.32], [-9.76, 6.9, 14.7], [1.95, 4.14, 14.7], [0.0, 2.76, 16.08], [-9.76, 5.52, 16.08], [0.0, 0.0, 16.08], [1.95, 4.14, 17.45], [-9.76, 6.9, 17.45], [0.0, 0.0, 18.83], [1.95, 2.76, 18.83], [0.0, 2.76, 18.83], [-9.75, 6.93, 20.32], [1.98, 4.15, 20.19], [-0.05, 2.77, 21.53], [-9.78, 5.52, 21.58], [3.89, 5.51, 21.67], [1.98, 3.96, 22.87], [-9.77, 6.61, 23.22], [3.81, 5.52, 24.38], [1.95, 2.76, 24.21], [-0.1, 2.6, 24.13], [1.76, 3.93, 25.61], [-1.95, 4.44, 6.74], [0.0, 5.59, 7.82], [-1.95, 3.03, 7.77], [-3.9, 2.6, 7.64], [-1.95, 1.2, 9.06], [-1.95, 3.96, 9.32], [-3.9, 2.79, 10.59], [1.95, 5.58, 10.54], [0.0, 5.5, 10.55], [-1.95, 4.14, 11.94], [-1.95, 1.38, 11.94], [0.0, 5.52, 13.32], [-1.95, 2.76, 13.32], [-3.9, 2.76, 13.32], [-1.95, 1.38, 14.7], [-1.95, 4.14, 14.7], [-3.9, 2.76, 16.08], [1.95, 5.52, 16.08], [0.0, 5.52, 16.08], [-1.95, 4.14, 17.45], [-1.95, 1.38, 17.45], [0.0, 5.52, 18.83], [-1.95, 2.76, 18.83], [-3.9, 2.76, 18.83], [-1.97, 1.38, 20.3], [-1.97, 4.13, 20.2], [-3.92, 2.74, 21.51], [1.91, 5.54, 21.6], [-0.02, 5.36, 21.6], [-2.19, 3.95, 22.9], [-2.12, 1.14, 23.15], [-0.04, 5.37, 24.4], [-2.0, 2.83, 24.37], [-3.95, 2.32, 24.95], [-1.96, 4.2, 25.55], [-2.95, 8.4, 39.34], [-1.31, 6.68, 38.37], [-2.64, 1.85, 38.37], [-4.41, 3.58, 37.81], [-0.02, 7.02, 36.23], [-1.48, 2.19, 36.14], [-4.41, 3.58, 34.74], [-2.7, 1.85, 33.92], [-1.24, 6.68, 33.92], [-1.97, 4.27, 33.14], [-1.49, 2.19, 31.62], [-0.01, 7.02, 31.62], [-2.94, 8.39, 30.13], [-1.21, 6.68, 29.3], [-2.72, 1.88, 29.32], [-4.41, 3.58, 28.48], [-0.05, 7.22, 26.87], [-2.49, 6.32, 27.12], [2.9, 5.65, 39.34], [-7.16, 9.44, 38.37], [-8.49, 4.61, 38.37], [-10.26, 6.34, 37.81], [-5.88, 9.78, 36.23], [-7.34, 4.95, 36.14], [-10.26, 6.34, 34.74], [-8.56, 4.61, 33.92], [-7.09, 9.44, 33.92], [-7.82, 7.02, 33.14], [-7.34, 4.95, 31.67], [-5.89, 9.76, 31.71], [2.87, 5.64, 30.1], [-7.06, 9.42, 29.45], [-8.63, 4.58, 29.49], [-10.34, 6.29, 28.44], [-5.88, 9.74, 27.12], [-8.11, 8.54, 27.27], [-7.83, 7.03, 39.34], [-6.19, 5.3, 38.37], [-3.62, 5.99, 38.37], [-5.39, 7.71, 37.81], [-4.9, 5.65, 36.23], [-2.46, 6.33, 36.14], [-5.38, 7.72, 34.74], [-3.68, 5.99, 33.92], [-6.12, 5.3, 33.92], [-2.95, 8.4, 33.14], [-2.44, 6.34, 31.62], [-4.87, 5.63, 31.68], [-7.84, 7.02, 30.17], [-6.07, 5.29, 29.48], [-3.7, 5.97, 29.34], [-5.31, 7.69, 28.42], [-5.01, 5.51, 27.08], [-7.49, 5.31, 27.42], [-1.97, 4.27, 39.34], [-0.33, 2.54, 38.37], [2.24, 3.23, 38.37], [0.47, 4.96, 37.81], [0.95, 2.89, 36.23], [-8.31, 9.09, 36.14], [0.47, 4.96, 34.74], [2.17, 3.23, 33.92], [-0.26, 2.54, 33.92], [2.91, 5.64, 33.14], [-8.33, 9.1, 31.65], [0.94, 2.9, 31.66], [-1.93, 4.28, 30.09], [-0.21, 2.58, 29.35], [2.13, 3.25, 29.4], [0.48, 5.05, 28.29], [1.08, 2.92, 27.12], [-1.4, 2.18, 27.17]], "relaxed_positions_A": [[-5.85, 9.96, 6.74], [-7.8, 5.59, 7.82], [-5.85, 8.55, 7.77], [-7.8, 8.12, 7.64], [-5.85, 6.72, 9.06], [-5.85, 9.48, 9.32], [-7.8, 8.31, 10.59], [-5.85, 5.58, 10.54], [-7.8, 5.5, 10.55], [-5.85, 9.66, 11.94], [-5.85, 6.9, 11.94], [-7.8, 5.52, 13.32], [-5.85, 8.28, 13.32], [-7.8, 8.28, 13.32], [-5.85, 6.9, 14.7], [-5.85, 9.66, 14.7], [-7.8, 8.28, 16.08], [-5.85, 5.52, 16.08], [-7.8, 5.52, 16.08], [-5.85, 9.66, 17.45], [-5.85, 6.9, 17.45], [-7.8, 5.52, 18.83], [-5.85, 8.28, 18.83], [-7.8, 8.28, 18.83], [-5.88, 6.93, 20.29], [-5.87, 9.71, 20.15], [-7.79, 8.28, 21.52], [-5.81, 5.54, 21.6], [-7.78, 5.45, 21.66], [-5.85, 9.38, 22.75], [-5.8, 6.68, 23.16], [-7.75, 5.5, 24.28], [-5.82, 8.41, 24.27], [-7.8, 8.12, 24.37], [-5.87, 9.91, 25.28], [-5.85, 4.44, 6.74], [-3.9, 5.59, 7.82], [-5.85, 3.03, 7.77], [-3.9, 8.12, 7.64], [-1.95, 6.72, 9.06], [-5.85, 3.96, 9.32], [-3.9, 8.31, 10.59], [-1.95, 5.58, 10.54], [-3.9, 5.5, 10.55], [-5.85, 4.14, 11.94], [-1.95, 6.9, 11.94], [-3.9, 5.52, 13.32], [-5.85, 2.76, 13.32], [-3.9, 8.28, 13.32], [-1.95, 6.9, 14.7], [-5.85, 4.14, 14.7], [-3.9, 8.28, 16.08], [-1.95, 5.52, 16.08], [-3.9, 5.52, 16.08], [-5.85, 4.14, 17.45], [-1.95, 6.9, 17.45], [-3.9, 5.52, 18.83], [-5.85, 2.76, 18.83], [-3.9, 8.28, 18.83], [-1.91, 6.9, 20.26], [-5.85, 4.15, 20.21], [-3.82, 8.28, 21.59], [-1.94, 5.54, 21.6], [-3.89, 5.58, 21.54], [-5.62, 3.94, 22.91], [-1.84, 6.72, 23.09], [-3.81, 5.58, 24.2], [-5.76, 2.95, 24.47], [-3.81, 8.25, 24.36], [-5.6, 4.45, 25.5], [1.95, 4.44, 6.74], [0.0, 0.07, 7.82], [1.95, 3.03, 7.77], [0.0, 2.6, 7.64], [-9.75, 6.72, 9.06], [1.95, 3.96, 9.32], [0.0, 2.79, 10.59], [-9.75, 5.58, 10.54], [-7.8, 11.02, 10.55], [1.95, 4.14, 11.94], [-9.76, 6.9, 11.94], [0.0, 0.0, 13.32], [1.95, 2.76, 13.32], [0.0, 2.76, 13.32], [-9.76, 6.9, 14.7], [1.95, 4.14, 14.7], [0.0, 2.76, 16.08], [-9.76, 5.52, 16.08], [0.0, 0.0, 16.08], [1.95, 4.14, 17.45], [-9.76, 6.9, 17.45], [0.0, 0.0, 18.83], [1.95, 2.76, 18.83], [0.0, 2.76, 18.83], [-9.74, 6.93, 20.32], [1.98, 4.15, 20.18], [-0.04, 2.75, 21.54], [-9.76, 5.51, 21.59], [3.89, 5.51, 21.65], [2.0, 3.92, 22.85], [-9.76, 6.57, 23.21], [3.82, 5.49, 24.36], [1.94, 2.76, 24.23], [-0.1, 2.57, 24.1], [1.69, 3.97, 25.55], [-1.95, 4.44, 6.74], [0.0, 5.59, 7.82], [-1.95, 3.03, 7.77], [-3.9, 2.6, 7.64], [-1.95, 1.2, 9.06], [-1.95, 3.96, 9.32], [-3.9, 2.79, 10.59], [1.95, 5.58, 10.54], [0.0, 5.5, 10.55], [-1.95, 4.14, 11.94], [-1.95, 1.38, 11.94], [0.0, 5.52, 13.32], [-1.95, 2.76, 13.32], [-3.9, 2.76, 13.32], [-1.95, 1.38, 14.7], [-1.95, 4.14, 14.7], [-3.9, 2.76, 16.08], [1.95, 5.52, 16.08], [0.0, 5.52, 16.08], [-1.95, 4.14, 17.45], [-1.95, 1.38, 17.45], [0.0, 5.52, 18.83], [-1.95, 2.76, 18.83], [-3.9, 2.76, 18.83], [-1.97, 1.38, 20.29], [-1.98, 4.13, 20.19], [-3.91, 2.72, 21.49], [1.93, 5.52, 21.6], [-0.02, 5.35, 21.58], [-2.19, 3.94, 22.9], [-2.13, 1.13, 23.14], [-0.04, 5.36, 24.38], [-2.0, 2.82, 24.35], [-3.93, 2.31, 24.95], [-1.95, 4.17, 25.55], [-2.96, 8.44, 39.39], [-1.32, 6.71, 38.42], [-2.65, 1.88, 38.42], [-4.42, 3.61, 37.86], [-0.03, 7.06, 36.28], [-1.5, 2.22, 36.19], [-4.42, 3.61, 34.79], [-2.71, 1.88, 33.97], [-1.25, 6.71, 33.97], [-1.98, 4.3, 33.19], [-1.5, 2.23, 31.66], [-0.02, 7.06, 31.66], [-2.97, 8.41, 30.16], [-1.22, 6.72, 29.34], [-2.74, 1.9, 29.35], [-4.42, 3.6, 28.48], [-0.08, 7.23, 26.88], [-2.54, 6.35, 27.17], [2.89, 5.68, 39.39], [-7.17, 9.47, 38.42], [-8.5, 4.64, 38.42], [-10.27, 6.37, 37.86], [-5.89, 9.82, 36.28], [-7.35, 4.98, 36.19], [-10.27, 6.37, 34.79], [-8.57, 4.64, 33.97], [-7.1, 9.47, 33.97], [-7.83, 7.06, 33.19], [-7.34, 4.98, 31.71], [-5.89, 9.81, 31.78], [2.88, 5.69, 30.14], [-7.03, 9.46, 29.55], [-8.65, 4.63, 29.56], [-10.3, 6.36, 28.45], [-5.89, 9.81, 27.12], [-8.2, 8.92, 27.4], [-7.84, 7.06, 39.39], [-6.2, 5.33, 38.42], [-3.63, 6.02, 38.42], [-5.4, 7.75, 37.86], [-4.91, 5.68, 36.28], [-2.47, 6.36, 36.19], [-5.39, 7.75, 34.79], [-3.69, 6.02, 33.97], [-6.13, 5.33, 33.97], [-2.96, 8.44, 33.19], [-2.45, 6.36, 31.66], [-4.89, 5.67, 31.73], [-7.84, 7.06, 30.2], [-6.08, 5.31, 29.54], [-3.73, 6.01, 29.4], [-5.38, 7.71, 28.39], [-5.04, 5.54, 27.07], [-7.45, 5.11, 27.48], [-1.98, 4.3, 39.39], [-0.34, 2.57, 38.42], [2.23, 3.26, 38.42], [0.46, 4.99, 37.86], [0.94, 2.92, 36.28], [-8.32, 9.12, 36.19], [0.46, 4.99, 34.79], [2.16, 3.26, 33.97], [-0.27, 2.57, 33.97], [2.9, 5.68, 33.19], [-8.34, 9.13, 31.7], [0.93, 2.93, 31.72], [-1.95, 4.31, 30.12], [-0.21, 2.62, 29.39], [2.11, 3.29, 29.49], [0.45, 5.07, 28.32], [1.09, 2.96, 27.13], [-1.4, 2.22, 27.2]], "largest_force_eV_per_A": 0.036}, "notes_on_the_results": {"warnings": ["SrTiO₃'s bare levels, and so the dipole, are those of its partly filled plane, and may be far from a real surface's. So may the line-up, where the crystals hardly bond.", "The Fermi level has reached r²SCAN's own conduction band, whose carriers hold it back, so the barriers are less sure. The edges are read just behind the relaxed atoms."]}, "run_times": ["structure search with the learned potential PET-MAD and D3 (212 atoms): 483 s on 16 vCPUs (AMD EPYC).", "r²SCAN+rVV10 potentials and edges of a bulk crystal in our DFT code (5 atoms): 4 s on 16 vCPUs (AMD EPYC).", "HSE06 band edges of a bulk crystal in our DFT code (5 atoms): 5 s on 16 vCPUs (Intel Xeon).", "r²SCAN+rVV10 relaxation of a slab in our DFT code, 5 runs (72 to 212 atoms): 156 to 1,126 s each on 16 vCPUs (Intel Xeon).", "r²SCAN+rVV10 single point of a slab in our DFT code, 2 runs (212 atoms): 597 to 685 s each on 60 vCPUs (AMD EPYC, Intel Xeon).", "r²SCAN+rVV10 single point of a slab in our DFT code, 3 runs (72 to 140 atoms): 202 to 437 s each on 16 vCPUs (Intel Xeon)."]}